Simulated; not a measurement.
{"reaction": "IrH(CO)3 + SiH2Cl2 → IrH(SiH2Cl)Cl(CO)3", "what": "Oxidative addition in the gas: the metal inserts into the Si–Cl bond of SiH2Cl2.", "about": "One reaction of two uncharged molecules in the gas. The first is a precursor for atomic layer or chemical vapour deposition, a fragment of one or the product of its earlier exchanges, and the other a co-reactant, etchant, by-product or radical that it may meet. Such reactions run where doses overlap, and are only analogues of those on a surface. The reaction was listed by rule, so the same pair may react faster in another way, and its molecules may never have been made. Each is taken as a monomer, though some, such as BH3 and many of Al's, dimerise. Formulas show which atoms are joined, and no multiple bonds.", "method": {"program": "PySCF 2.15.1, in Gaussian basis sets with density fitting. Elements beyond Kr have scalar-relativistic core potentials, and lighter ones no relativity.", "search": "The learned potential OrbMol-v2 searched each molecule's shapes, conformers and spins. It sought the path from random guesses with the bonds half made, and by drawing the free molecules together, and followed each saddle down on both sides. Isomers of one complex are taken to interconvert freely.", "structures": "The lowest few forms of each molecule and the lowest path's saddles were relaxed in ωB97X-D3(BJ), in def2-TZVP with def2-SVP on C and H. So were that path's intermediates, and the reactants' complex and the deepest one where the potential binds them by over 34 kJ/mol, in one whole spin. That functional also gave the harmonic vibrations (by finite differences), the dipoles, the Mayer bond orders and the Hirshfeld charges, whose free atoms are spherical, spin-restricted Hartree–Fock ones.", "energies": "Single points on those structures in def2-TZVPD, with no counterpoise correction. ωB97M-V is the main method, and each molecule has the spin that is lowest in it. Open shells are unrestricted, and so is a singlet saddle, pair's complex or molecule with a partly filled d shell, where ωB97X-D3(BJ) finds that lower. Those states were tested for stability only in that functional, from which the others start. The d⁰ molecules of Cr, Ru and Os were tested too, unless a doubt says otherwise, but are taken as open shells only where all four functionals prefer that by 8 kJ/mol or more, since exact exchange favours it. Other singlet molecules are restricted and untested. r²SCAN has no exact exchange, and usually puts barriers too low. Spin–orbit coupling is left out, but for the levels of free O, OH and halogen atoms, which are from separate first-order PBE0 runs in our DFT code.", "CCSD(T)": "On restricted Hartree–Fock orbitals with a frozen core, in def2-TZVPP, plus MP2's change on going to def2-QZVPP. It isn't extrapolated to a complete basis. Transition metals' outer s and p shells, and the d shells of Ga to Br and In to I, are correlated in these valence bases with no counterpoise correction, which overbinds their saddles and complexes (by up to 26 kJ/mol, or 39%, in a few tests in MP2).", "thermal_terms": "Ideal gases at 1 bar, of rigid rotors with unscaled harmonic vibrations, each in one conformer. The entropy of modes under about 100 cm⁻¹ is damped by Grimme's formula. All the methods share these terms.", "rates": "Transition-state theory from the free reactants over each saddle, with Eckart's tunnelling. That is in series with their meeting, as hard spheres 5 Å across, and with the products' parting, by detailed balance with such a meeting (or for a single product, with its falling apart at kT/h). They're forward rates, in the limit of high pressure, with any complex in a steady state. An error of 10 kJ/mol changes one eightfold at 300 °C. The shared entropies' error can be tenfold too, and isn't in the spread."}, "known_errors": ["Against measurements on small molecules, ωB97M-V missed three of our five marks. Its reaction enthalpies are off by 7 kJ/mol on average (8%) in 27 cases with no transition metal, which passed, and by 20 (24%) in 14 with one, which missed. Its 16 rates of abstraction are off threefold on average, which passed. Its 12 other rates are off twentyfold, and their changes between like cases by 106%, which missed. The worst are its only two of transition metals: Ti(NMe2)4 with NH3 is ten million times too slow, for no known reason, and Fe(CO)4 with H2, which changes spin, 20,000 times too fast. Its 20 activation energies are off by 7 kJ/mol (42%), which missed. In that order CCSD(T), which lacks that Ti case, is off by 6%, 16%, elevenfold, eightfold and 21%. Four more cases have no calculated rate. Nearly all the rates are of silanes and germanes, and none is of Mo, W, Ru, Rh or Ir, nor of an exchange between centres, a silylation, an addition to an oxo or a transfer of O.", "In 47 random cases with a rate, most of them small, a separate search from other random starts gave one over ten times higher in 1 (2%), by 300,000 times, and over ten times lower in 2.", "DFT refines only the potential's lowest saddle for a stage, unless that fails. "], "molecules": {"IrH(CO)3": {"spin": "singlet", "charges_e": ["Ir -0.10"], "dipole_D": 0.53, "symmetry_number": 2}, "SiH2Cl2": {"spin": "singlet", "reacting_bonds": ["Si–Cl 2.04 Å, order 1.18"], "charges_e": ["Si +0.35"], "dipole_D": 1.23, "symmetry_number": 2}, "IrH(SiH2Cl)Cl(CO)3": {"spin": "singlet", "reacting_bonds": ["Ir–Si 2.39 Å, order 0.75", "Ir–Cl 2.38 Å, order 0.67"], "charges_e": ["Ir +0.04"], "dipole_D": 4.25, "symmetry_number": 1}}, "the_parted_bond_in_the_product": "Si–Cl 2.97 Å, order 0.14", "reaction_enthalpy_at_298_K_kJ_mol": {"ωB97M-V": -47.9, "PW6B95-D3(BJ)": -29.1, "PBE0-D3(BJ)": -40.4, "r²SCAN-D4": -34.6, "CCSD(T)": -45.6, "range": "18.8 kJ/mol, 48% of their mean size", "signs": "agree"}, "of_which_zero_point_kJ_mol": 7.0, "reaction_entropy_at_298_K_J_mol_K": -171.4, "ωB97M-V_reaction_free_energy_at_1_bar_kJ_mol": {"100 °C": 16.8, "200 °C": 34.9, "300 °C": 53.0, "400 °C": 71.0}, "paths": [{"whole_spin": "singlet", "tries": 216, "path": "The lowest found. A lower one may exist.", "stages": [{"saddle_between": "the reactants' complex and the product, by descents in DFT", "imaginary_mode_cm-1": "165i", "enthalpy_over_the_free_reactants_at_298_K_kJ_mol": {"ωB97M-V": 50.4, "PW6B95-D3(BJ)": 56.5, "PBE0-D3(BJ)": 47.7, "r²SCAN-D4": 48.4, "CCSD(T)": 55.8, "range": "8.8 kJ/mol, 17% of their mean size", "signs": "agree"}, "of_which_zero_point_kJ_mol": 5.2, "entropy_at_298_K_J_mol_K": -182.8, "parting": ["Si–Cl 2.19 Å, order 0.88"], "forming": ["Ir–Si 2.71 Å, order 0.35", "Ir–Cl 2.49 Å, order 0.33"], "charge_on_the_first_reactants_atoms_e": 0.08, "structure_Å": "Ir 0.00 0.00 0.00; C -1.95 -0.29 0.24; O -3.07 -0.44 0.37; C 0.49 -1.81 -0.67; O 0.81 -2.77 -1.17; C -0.14 1.41 -1.22; O -0.19 2.25 -2.00; H 1.58 0.32 -0.15; Cl -1.71 2.80 1.33; Si 0.09 1.93 1.89; H 0.06 2.35 3.31; H 1.27 2.56 1.27; Cl 0.46 -0.16 2.44"}]}], "rates": {"°C": [100, 200, 300, 400], "log10_rate_constant_cm3_per_molecule_and_s": {"ωB97M-V": [-23.1, -21.5, -20.5, -19.7], "PW6B95-D3(BJ)": [-24.0, -22.2, -21.0, -20.2], "PBE0-D3(BJ)": [-22.7, -21.2, -20.2, -19.5], "r²SCAN-D4": [-22.8, -21.3, -20.3, -19.6], "CCSD(T)": [-23.9, -22.1, -21.0, -20.1], "range": [1.3, 1.0, 0.8, 0.7]}, "ωB97M-V_log10_chance_per_collision": [-13.5, -12.0, -11.0, -10.3], "ωB97M-V_limited_at_300_°C_by": "a saddle", "ωB97M-V_tunnelling_factor_at_the_highest_saddle": [1.0, 1.0, 1.0, 1.0]}, "doubts": ["A single product has to lose its energy in collisions, so at a reactor's low pressure the rate can be far lower, or the product may fall apart in another way."], "run_times": ["search over shapes, conformers and spins, with the learned potential OrbMol-v2, 3 runs (5 to 13 atoms): 13 to 85 s each on 4 vCPUs (AMD EPYC, Intel Xeon).", "ωB97X-D3(BJ) relaxations and vibrations, and single points in four functionals, in PySCF, 2 runs (8 to 13 atoms): 1,010 to 2,038 s each on 16 vCPUs (AMD EPYC).", "ωB97X-D3(BJ) relaxations and vibrations, and single points in four functionals, in PySCF (5 atoms): 66 s on 4 vCPUs (AMD EPYC).", "search for a reaction's path, with the learned potential OrbMol-v2, 2 runs (13 atoms): 313 to 647 s each on 16 vCPUs (AMD EPYC).", "ωB97X-D3(BJ) saddle search and vibrations, and single points in four functionals, in PySCF (13 atoms): 1,711 s on 16 vCPUs (AMD EPYC).", "CCSD(T) in a triple-zeta basis, and MP2 in that and a quadruple-zeta one, in PySCF, 2 runs (13 atoms): 4,879 to 6,667 s each on 32 vCPUs (AMD EPYC).", "CCSD(T) in a triple-zeta basis, and MP2 in that and a quadruple-zeta one, in PySCF (8 atoms): 777 s on 16 vCPUs (Intel Xeon).", "CCSD(T) in a triple-zeta basis, and MP2 in that and a quadruple-zeta one, in PySCF (5 atoms): 63 s on 4 vCPUs (AMD EPYC)."]}